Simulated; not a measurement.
{"formula": "Li7FeN4", "space_group": "P2_1/m", "property": "magnetic ground state among collinear orders", "method": {"name": "r²SCAN", "program": "dft", "known_error": "On metals of V to Ni other than oxides and halides in our tests, it told rightly whether a magnet has a net moment or is an antiferromagnet in 82 of 96, made strong magnets' net moments 14% too large on average, and gave moments to 13 of 22 that have no magnetic order. Its competing phases and elements may have used any of our builds. Put on one zero, their energies agreed within 0.13 meV per atom in nine of ten, but about one magnetic run in fifty ended in another state."}, "notes": ["The moments are spins alone, and a site's is that within a sphere whose radius is about 0.4 of its atom's shortest bond.", "A label such as Fe1 counts that element's sites, in the structure's order.", "The polarisation is averaged over about 0.1 eV.", "r²SCAN can give a metal moments that are too large, or that the real one lacks, and can choose the wrong order."], "caution": "Some of these results are doubtful; see the notes after them.", "values": {"magnetic_order": "ferromagnetic", "kind_of_order_is_decided_in_this_method": true, "net_moment_μB_per_formula_unit": 3.0, "magnetisation_T": 0.33, "site_moments_μB": {"Fe1": 2.56, "Fe2": 1.78, "N6": 0.09, "N5": 0.07, "N2": 0.12, "N4": 0.06, "N1": 0.09, "N3": 0.06}, "spin_polarisation_at_fermi_level_percent": 100, "whole_band_gap_of_the_insulating_spin_eV": 1.49, "list_of_orders": [{"order": "parallel spins", "energy_meV_per_magnetic_atom": 0}, {"order": "spins opposed in half of the Fe–Fe pairs at 4.76 Å, 1/4 at 5.31 Å and 1/4 at 6.71 Å", "energy_meV_per_magnetic_atom": 20}, {"order": "spins opposed in all of the Fe–Fe pairs at 4.76 Å, half at 5.31 Å and none at 6.71 Å", "energy_meV_per_magnetic_atom": 25}, {"order": "spins opposed in none of the Fe–Fe pairs at 4.76 Å, half at 5.31 Å and half at 6.71 Å", "energy_meV_per_magnetic_atom": 50}]}, "structure": {"cell": {"a": 8.216, "b": 6.704, "c": 8.268, "beta": 109.34}, "sites": [["Li", "2e", 0.0011, 0.25, 0.2535], ["Li", "2e", 0.0418, 0.25, 0.7829], ["Li", "2e", 0.2954, 0.25, 0.0405], ["Li", "2e", 0.4981, 0.25, 0.7459], ["Li", "2e", 0.5333, 0.25, 0.3031], ["Li", "2e", 0.7873, 0.25, 0.5367], ["Li", "4f", 0.1194, 0.5137, 0.6251], ["Li", "4f", 0.1226, 0.0155, 0.1308], ["Li", "4f", 0.3803, 0.0041, 0.863], ["Li", "4f", 0.3815, 0.5088, 0.3713], ["Fe", "2e", 0.2494, 0.25, 0.4997], ["Fe", "2e", 0.7508, 0.25, 0.9991], ["N", "2e", 0.0292, 0.25, 0.5173], ["N", "2e", 0.2642, 0.25, 0.2758], ["N", "2e", 0.5355, 0.25, 0.0014], ["N", "2e", 0.7581, 0.25, 0.7872], ["N", "4f", 0.1472, 0.5258, 0.8963], ["N", "4f", 0.3536, 0.0153, 0.6026]], "relaxed_in": "r²SCAN", "starting_structure": "a guess, made by putting other elements into another crystal's structure, and relaxing or resizing it with learned potentials"}, "ground_state": {"method": "r²SCAN", "program": "dft", "energy_above_hull_meV_per_atom": 0}, "notes_on_the_results": {"notes": ["By their coarse meshes of k-points, the list's energies can be several meV off.", "The crystal's relaxation began in space group P4_2/nmc with 24 atoms in the primitive cell, and didn't keep that symmetry.", "This is the lowest state found from 14 collinear starts. The list's distances and energies, per Fe, are from rougher runs with fewer k-points, on the structure to which parallel spins first relaxed. With the two compared states relaxed and with the full k-points, the best other state lies 7.2 meV per Fe higher. The best other state turns over less often than the simplest orders do, as with two layers up and two down, or unevenly, as with one spin in four. Against parallel spins, the lowest of the simplest lies at +37 meV per Fe with the full k-points. The list leaves out further states, from +50 up.", "Parallel spins gain 15.7 meV per Fe by a distortion that changes the crystal's symmetry, to which an opposed order led, and the comparison allows for that.", "The ground state's Fermi level lies about 0.4 eV above a gap of about 0.3 eV, with 4 electrons between them for every 48 atoms. It is a half-metal, with its gap in the minority spin.", "Without a U, r²SCAN may turn an insulating nitride with moments into a metal: in our tests HSE06 opened a gap of over 0.3 eV in 12 of 40 such metals."]}}